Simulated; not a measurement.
{"material": "P4/mmm MnPt(110) on F-43m InSb(110)", "family": "metals on semiconductors and insulators", "design": {"substrate": "InSb", "film": "MnPt", "fit": 1}, "method": "One abrupt interface between two stoichiometric slabs in vacuum, at 0 K, with the film strained to the substrate. Indices are on the axes of each space group's standard setting. Each crystal was relaxed beforehand in r²SCAN+rVV10 in VASP. The learned potential PET-MAD ranked its faces and endings, and with D3 chose the arrangement, and but for magnetic metals and some other magnets set the film's thinning and inner displacements and each slab's far face, which DFT holds as they are. r²SCAN+rVV10 in our DFT code (PAW, 480 eV, dipole correction) relaxed up to 6 Å on each side of the interface, and the same atoms of each slab alone, for up to three pairs of endings. The values are those of the pair with the highest work of separation less the cost of its two cuts, which is the potential's less what the bare slabs gain in DFT. Band edges are those of the unstrained bulk crystals in HSE06, plus any spin–orbit shift from r²SCAN in VASP, lined up by the atoms' potentials in each slab's middle, and followed to the interface along any field there.", "check_against_measurements": {"summary": "The barriers were compared with published measurements on 249 pairs, whatever face was measured and with a pair's two barriers related by its measured gap, and were 0.45 eV off for electrons and 0.53 for holes (root mean square), with the largest misses on wide gaps. Their differences between two substrates under one metal beat predicting none, though for electrons only narrowly without the gaps of over 5 eV, but those between two metals on one substrate didn't: they were 0.44 eV off against 0.38, though 70% of those measured at 0.2 eV or more had the right sign. The works were compared with those of 62 pairs, mostly from liquid drops on ceramics or glass and then raised by 28% (the median by which the solid metals' calculated surface energies exceed their liquids' measured surface tensions), and were 0.76 J/m² too high on average, most of all on nitrides, SiC and diamond, and their differences were worse than predicting none (1.04 against 0.54 J/m²). The dipole is unchecked. Where two metals' barriers were calculated to differ by 0.65 eV or more, the measured difference was typically a third of that, so a ranking of metals is the calculation's, and may not hold in real contacts. The 25 electron barriers that were calculated at 0.6 eV or less, with 1.5 eV or more for holes, were 0.5 eV too low on average. About a fifth of the library was added after this comparison: most of its magnets, ordered alloys and semimetals, every crystal of over 24 atoms, and those with Pr, Nd or a noble gas. Eleven electron barriers with those metals, seven of them Cr's, were then 0.77 eV off, or 0.43 without Cr on BN, which was 2.2 eV too low. Three more were stopped unfinished.", "properties": {"electron barrier": {"bar": "missed, with an error in a change of substrate of 0.63 eV, against a bar of 0.40 and 1.31 for predicting no change", "least_change_taken_as_resolved": "0.65 eV"}, "hole barrier": {"bar": "missed, with an error in a change of substrate of 0.80 eV, against a bar of 0.40 and 1.71 for predicting no change", "least_change_taken_as_resolved": "0.8 eV"}}, "failed": {"a barrier's change between two metals on one substrate": "an error of 0.44 eV, against a bar of 0.40 and 0.38 for predicting no change", "work of separation": "an error in a change of 1.04 J/m², against a bar of 0.45 and 0.54 for predicting no change"}}, "known_limit": "Against measurements of liquid metals on crystals with a gap, this method's works of separation did worse than predicting no change. They are those of ideal, clean faces, and can be many times the measured ones, above all on diamond, SiC and nitrides. Our DFT code often warns that a k-mesh, which is shifted off Γ, lacks the crystal's symmetry. For 107 bulk crystals with that warning, the HSE06 gaps were within 0.1 eV of VASP's. Its effect on the slabs is untested.", "warnings": ["r²SCAN often makes a magnetic metal's moments too large, as it may MnPt's.", "Nothing tests how far the two crystals would react in time, or whether this interface could be grown. Other faces, endings or oxygen contents can give very different values."], "caution": "Some of these results are doubtful; see the notes after them.", "substrate": {"formula": "InSb", "space_group": "F-43m", "lattice_lengths_A": [6.528, 6.528, 6.528], "face": "(110)", "cells_in_the_ending": 1, "outer_planes_before_relaxing": "InSb, InSb at 2.3 Å", "on_the_relaxed_bare_face": "each element's outermost atom lies at a depth of 0.0 Å for Sb and 0.8 Å for In", "hse06_gap_eV": 0.09, "r2scan_rvv10_gap_without_spin_orbit_coupling_eV": 0.09, "spin_orbit_coupling_included": true, "bare_ionisation_energy_eV": 4.59, "bare_electron_affinity_eV": 4.5}, "film": {"formula": "MnPt", "space_group": "P4/mmm", "lattice_lengths_A": [2.826, 2.826, 3.649], "face": "(110)", "cells_in_the_ending": 1, "outer_planes_before_relaxing": "MnPt, MnPt at 2.0 Å", "on_the_relaxed_bare_face": "each element's outermost atom lies at a depth of 0.0 Å for Mn and 0.2 Å for Pt", "note": "The lattice lengths are the unstrained crystal's, and the bare levels the strained film's.", "bare_work_function_eV": 4.54}, "fit": "6 cells of MnPt(110) on 3 of InSb(110), with [1-10] along [1-1-2], in 90.4 Å² and 132 atoms; the film is strained by +3.3% and +0.0% in the plane and −1.8% along its normal", "values": {"electron_barrier_eV": -0.24, "hole_barrier_eV": 0.33, "work_of_separation_J_per_m2": 1.84, "shortest_distance_across_A": 2.61, "interface_dipole_eV": 0.28}, "standard_errors": {"electron_barrier_eV": 0.24, "hole_barrier_eV": 0.24, "interface_dipole_eV": 0.24}, "definitions": {"electron_barrier_eV": "The substrate's conduction edge less the Fermi level.", "hole_barrier_eV": "The Fermi level less the substrate's valence edge.", "work_of_separation_J_per_m2": "The energy to part the interface into two relaxed slabs, with the film still strained.", "shortest_distance_across_A": "The shortest distance between an atom of the substrate and one of the film.", "interface_dipole_eV": "How far joining raises the film's levels against the substrate's, from where a common vacuum level puts them.", "standard_errors": "Rough allowances for tied endings, a field in a slab, charge in r²SCAN's bands or a semimetal's gap on the k-mesh. They aren't statistical, and leave out the method's own error."}, "search": ["the learned potential PET-MAD, with D3's dispersion, relaxed 32 placings, and has a work of separation of 2.31 J/m² for this one", "InSb ends, before relaxing and in one cell of its face, in InSb, InSb at 2.3 Å", "MnPt ends, before relaxing and in one cell of its face, in MnPt, MnPt at 2.0 Å", "MnPt's (110) is (100) on the fcc-like axes that are often used for it", "the potential has no spin, and was given V in place of Mn", "in the search, magnetic MnPt kept its bulk's structure throughout"], "other_endings": [], "bonding": "shortest distance across 2.61 Å (Mn–Sb, the film's atom first); contacts within 1.17 times their covalent radii and 0.7 Å of both atoms' shortest: Mn–Sb 6.6 per nm² at 2.61–3.06 Å, Pt–Sb 6.6 per nm² at 2.68–2.78 Å, Mn–In 6.6 per nm² at 2.70–3.12 Å, Pt–In 6.6 per nm² at 2.71–2.81 Å", "magnetism": ["bulk MnPt is antiferromagnetic, with 4.0 µB on Mn, which came lowest from 6 collinear starts in VASP's r²SCAN before it was relaxed, by 72 meV for each magnetic atom; longer and non-collinear orders weren't tried, and the real crystal's may differ", "in our DFT code's spheres, which differ from VASP's, its magnetic atoms nearest the interface have 3.8 to 4.2 µB on Mn, against 4.3 µB on Mn at the bare face; inside the slab they have 4.0 µB on Mn", "MnPt's cells are counted as magnetic ones, and its slab's moments needn't cancel", "with spins started as in the bulk, the joined cell has 0.6 µB, and its parts 0.0"], "moments_of_the_structures_atoms_bohr_magnetons": [0.0, 0.0, 0.0, 0.0, 0.0, 0.0, 0.0, 0.0, 0.0, 0.0, 0.0, 0.0, 0.0, 0.0, 0.0, 0.01, 0.01, 0.02, -0.01, 0.04, 0.0, 0.0, 0.0, 0.0, 0.0, 0.0, 0.0, 0.0, 0.0, 0.0, 0.0, 0.0, 0.0, 0.0, 0.0, 0.01, 0.02, 0.01, -0.01, -0.02, 0.0, 0.0, 0.0, 0.0, 0.0, 0.0, 0.0, 0.0, 0.0, 0.0, 0.0, 0.0, 0.0, 0.0, -0.0, 0.0, 0.01, 0.02, -0.02, -0.08, -0.02, -4.26, 4.06, -0.03, 0.01, -4.03, 4.02, -0.01, 0.03, -3.95, 4.13, 0.08, -0.02, -4.26, 4.06, -0.03, 0.01, -4.03, 4.03, -0.01, 0.05, -3.96, 4.1, 0.08, -0.02, -4.26, 4.06, -0.03, 0.01, -4.04, 4.02, -0.02, 0.05, -3.92, 4.19, 0.11, -0.02, -4.26, 4.06, -0.03, 0.01, -4.04, 4.03, -0.01, 0.04, -3.98, 3.85, 0.06, -0.02, -4.26, 4.06, -0.03, 0.01, -4.03, 4.04, -0.02, 0.06, -3.97, 3.96, 0.11, -0.02, -4.26, 4.06, -0.03, 0.01, -4.03, 4.02, -0.01, 0.04, -3.92, 4.23, 0.1], "structure": {"cell_A": [[4.616, 6.528, 0.0], [-9.231, 6.528, 0.0], [0.0, 0.0, 46.08]], "symbols": "In Sb In Sb In Sb In Sb In Sb In Sb In Sb In Sb In Sb In Sb In Sb In Sb In Sb In Sb In Sb In Sb In Sb In Sb In Sb In Sb In Sb In Sb In Sb In Sb In Sb In Sb In Sb In Sb In Sb In Sb Pt Mn Mn Pt Pt Mn Mn Pt Pt Mn Mn Pt Pt Mn Mn Pt Pt Mn Mn Pt Pt Mn Mn Pt Pt Mn Mn Pt Pt Mn Mn Pt Pt Mn Mn Pt Pt Mn Mn Pt Pt Mn Mn Pt Pt Mn Mn Pt Pt Mn Mn Pt Pt Mn Mn Pt Pt Mn Mn Pt Pt Mn Mn Pt Pt Mn Mn Pt Pt Mn Mn Pt", "substrate_atoms": 60, "positions_from_the_learned_potential_A": [[-2.31, 10.26, 7.34], [-4.62, 11.63, 6.52], [-4.61, 6.47, 9.02], [-2.3, 8.11, 9.12], [-2.31, 9.79, 11.39], [-4.62, 11.42, 11.39], [-4.62, 6.53, 13.7], [-2.31, 8.16, 13.7], [-2.31, 9.79, 16.0], [-4.62, 11.42, 16.0], [-4.62, 6.53, 18.31], [-2.31, 8.16, 18.31], [-2.31, 9.79, 20.62], [-4.62, 11.42, 20.62], [-4.62, 6.53, 22.93], [-2.31, 8.16, 22.93], [-2.4, 9.75, 25.21], [-4.73, 11.27, 25.15], [-4.72, 5.6, 27.78], [-2.53, 8.62, 27.87], [2.3, 3.73, 7.34], [0.0, 5.1, 6.52], [-4.61, 13.0, 9.02], [-6.92, 8.11, 9.12], [2.31, 3.26, 11.39], [-0.0, 4.9, 11.39], [0.0, 0.0, 13.7], [-6.92, 8.16, 13.7], [-6.92, 9.79, 16.0], [-0.0, 4.9, 16.0], [0.0, 0.0, 18.31], [-6.92, 8.16, 18.31], [2.31, 3.26, 20.62], [-0.0, 4.9, 20.62], [0.0, 0.0, 22.93], [-6.92, 8.16, 22.93], [2.14, 3.06, 25.34], [0.14, 5.1, 25.3], [-5.58, 10.93, 27.8], [-7.81, 7.68, 27.82], [-2.31, 3.73, 7.34], [-4.62, 5.1, 6.52], [0.01, 6.47, 9.02], [2.31, 8.11, 9.12], [-2.31, 3.26, 11.39], [-4.62, 4.9, 11.39], [0.0, 6.53, 13.7], [-2.31, 1.63, 13.7], [-2.31, 3.26, 16.0], [-4.62, 4.9, 16.0], [0.0, 6.53, 18.31], [2.31, 8.16, 18.31], [-2.31, 3.26, 20.62], [-4.62, 4.9, 20.62], [0.0, 6.53, 22.93], [-2.31, 1.63, 22.93], [-2.2, 3.48, 25.07], [-4.69, 4.81, 25.15], [0.66, 6.57, 27.73], [-1.83, 3.13, 27.91], [0.97, 3.8, 39.56], [-5.57, 10.87, 39.56], [-6.73, 9.24, 37.6], [2.12, 5.43, 37.6], [0.97, 3.8, 35.64], [-5.57, 10.87, 35.64], [-6.73, 9.24, 33.68], [2.12, 5.43, 33.68], [0.97, 3.8, 31.71], [-5.57, 10.87, 31.71], [-6.73, 9.24, 29.75], [2.12, 5.43, 29.75], [3.28, 7.07, 39.56], [-7.88, 7.61, 39.56], [-4.42, 12.5, 37.6], [-0.19, 2.17, 37.6], [3.28, 7.07, 35.64], [-7.88, 7.61, 35.64], [-4.42, 12.5, 33.68], [-0.19, 2.17, 33.68], [3.28, 7.07, 31.71], [-7.88, 7.61, 31.71], [-4.42, 12.5, 29.75], [-0.19, 2.17, 29.75], [-2.11, 5.98, 39.56], [0.58, 6.52, 39.56], [-0.57, 4.89, 37.6], [-0.96, 7.61, 37.6], [-2.11, 5.98, 35.64], [0.58, 6.52, 35.64], [-0.57, 4.89, 33.68], [-0.96, 7.61, 33.68], [-2.11, 5.98, 31.71], [0.58, 6.52, 31.71], [-0.57, 4.89, 29.75], [-0.96, 7.61, 29.75], [0.2, 9.24, 39.56], [-1.73, 3.26, 39.56], [1.74, 8.15, 37.6], [-3.26, 4.35, 37.6], [0.2, 9.24, 35.64], [-1.73, 3.26, 35.64], [1.74, 8.15, 33.68], [-3.26, 4.35, 33.68], [0.2, 9.24, 31.71], [-1.73, 3.26, 31.71], [1.74, 8.15, 29.75], [-3.26, 4.35, 29.75], [-5.19, 8.15, 39.56], [-2.49, 8.7, 39.56], [-3.65, 7.07, 37.6], [-4.03, 9.78, 37.6], [-5.19, 8.15, 35.64], [-2.49, 8.7, 35.64], [-3.65, 7.07, 33.68], [-4.03, 9.78, 33.68], [-5.19, 8.15, 31.71], [-2.49, 8.7, 31.71], [-3.65, 7.07, 29.75], [-4.03, 9.78, 29.75], [-2.88, 11.42, 39.56], [-4.8, 5.43, 39.56], [-1.34, 10.33, 37.6], [-6.34, 6.52, 37.6], [-2.88, 11.42, 35.64], [-4.8, 5.43, 35.64], [-1.34, 10.33, 33.68], [-6.34, 6.52, 33.68], [-2.88, 11.42, 31.71], [-4.8, 5.43, 31.71], [-1.34, 10.33, 29.75], [-6.34, 6.52, 29.75]], "relaxed_positions_A": [[-2.31, 10.26, 7.34], [-4.62, 11.63, 6.52], [-4.61, 6.47, 9.02], [-2.3, 8.11, 9.12], [-2.31, 9.79, 11.39], [-4.62, 11.42, 11.39], [-4.62, 6.53, 13.7], [-2.31, 8.16, 13.7], [-2.31, 9.79, 16.0], [-4.62, 11.42, 16.0], [-4.62, 6.53, 18.31], [-2.31, 8.16, 18.31], [-2.31, 9.79, 20.62], [-4.62, 11.42, 20.62], [-4.62, 6.53, 22.93], [-2.31, 8.16, 22.93], [-2.37, 9.72, 25.26], [-4.71, 11.25, 25.13], [-4.57, 5.83, 27.71], [-2.71, 8.38, 27.75], [2.3, 3.73, 7.34], [0.0, 5.1, 6.52], [-4.61, 13.0, 9.02], [-6.92, 8.11, 9.12], [2.31, 3.26, 11.39], [0.0, 4.9, 11.39], [0.0, 0.0, 13.7], [-6.92, 8.16, 13.7], [-6.92, 9.79, 16.0], [0.0, 4.9, 16.0], [0.0, 0.0, 18.31], [-6.92, 8.16, 18.31], [2.31, 3.26, 20.62], [0.0, 4.9, 20.62], [0.0, 0.0, 22.93], [-6.92, 8.16, 22.93], [2.19, 2.97, 25.42], [0.18, 5.06, 25.3], [-5.53, 10.99, 27.78], [-7.82, 7.61, 27.66], [-2.31, 3.73, 7.34], [-4.62, 5.1, 6.52], [0.01, 6.47, 9.02], [2.31, 8.11, 9.12], [-2.31, 3.26, 11.39], [-4.62, 4.9, 11.39], [0.0, 6.53, 13.7], [-2.31, 1.63, 13.7], [-2.31, 3.26, 16.0], [-4.62, 4.9, 16.0], [0.0, 6.53, 18.31], [2.31, 8.16, 18.31], [-2.31, 3.26, 20.62], [-4.62, 4.9, 20.62], [0.0, 6.53, 22.93], [-2.31, 1.63, 22.93], [-2.18, 3.48, 25.07], [-4.66, 4.82, 25.13], [0.67, 6.58, 27.71], [-1.99, 2.95, 27.87], [0.97, 3.81, 39.56], [-5.57, 10.88, 39.56], [-6.72, 9.25, 37.6], [2.12, 5.44, 37.6], [0.97, 3.81, 35.64], [-5.57, 10.88, 35.64], [-6.73, 9.25, 33.68], [2.13, 5.44, 33.67], [0.96, 3.8, 31.71], [-5.56, 10.87, 31.69], [-6.71, 9.24, 29.74], [2.12, 5.43, 29.76], [3.28, 7.07, 39.56], [-7.88, 7.61, 39.56], [-4.41, 12.51, 37.6], [-0.18, 2.17, 37.6], [3.28, 7.07, 35.64], [-7.88, 7.61, 35.64], [-4.41, 12.51, 33.68], [-0.18, 2.18, 33.68], [3.28, 7.07, 31.74], [-7.87, 7.62, 31.69], [-4.4, 12.54, 29.81], [-0.15, 2.16, 29.69], [-2.11, 5.98, 39.56], [0.59, 6.53, 39.56], [-0.57, 4.89, 37.6], [-0.95, 7.61, 37.6], [-2.11, 5.98, 35.64], [0.59, 6.53, 35.64], [-0.56, 4.89, 33.68], [-0.96, 7.61, 33.68], [-2.09, 5.96, 31.74], [0.56, 6.51, 31.69], [-0.59, 4.87, 29.72], [-0.96, 7.59, 29.71], [0.2, 9.25, 39.56], [-1.72, 3.26, 39.56], [1.74, 8.16, 37.6], [-3.26, 4.35, 37.6], [0.2, 9.25, 35.64], [-1.72, 3.26, 35.64], [1.73, 8.16, 33.67], [-3.26, 4.34, 33.68], [0.19, 9.24, 31.72], [-1.71, 3.26, 31.68], [1.7, 8.09, 29.87], [-3.3, 4.36, 29.74], [-5.18, 8.16, 39.56], [-2.49, 8.7, 39.56], [-3.65, 7.07, 37.6], [-4.03, 9.79, 37.6], [-5.18, 8.16, 35.64], [-2.49, 8.7, 35.64], [-3.64, 7.07, 33.67], [-4.02, 9.79, 33.68], [-5.2, 8.18, 31.75], [-2.48, 8.72, 31.7], [-3.66, 7.07, 29.93], [-4.01, 9.81, 29.73], [-2.88, 11.42, 39.56], [-4.8, 5.44, 39.56], [-1.34, 10.33, 37.6], [-6.34, 6.53, 37.6], [-2.88, 11.42, 35.64], [-4.8, 5.44, 35.64], [-1.34, 10.34, 33.69], [-6.34, 6.53, 33.68], [-2.86, 11.42, 31.72], [-4.82, 5.42, 31.69], [-1.33, 10.33, 29.65], [-6.34, 6.53, 29.7]], "largest_force_eV_per_A": 0.025}, "notes_on_the_results": {"warnings": ["r²SCAN inverts InSb's bands, at least with spin–orbit coupling, so its shifts are those of its p and s levels at Γ, which were told apart once beforehand. Its edges are less sure for that.", "The Fermi level has reached r²SCAN's own conduction band, whose carriers hold it back, so the barriers are less sure. The edges are read just behind the relaxed atoms.", "A negative barrier's size isn't reliable, since the edges were corrected after the charge had settled, and the k-mesh misses the band's extremum. It means that there is little or no barrier, and that the other is about the gap.", "The joined cell has rearranged, moving an atom of In in InSb by 2.3 Å, and another search could end elsewhere.", "The crystals have begun to react or mix, and the values include that. These atoms have lost at least half of their shortest bonds to their own crystal, and are bonded to the other: 1 In of InSb (from Sb to Pt) and 1 Sb of InSb (from In to Pt)."]}, "run_times": ["structure search with the learned potential PET-MAD and D3 (132 atoms): 188 s on 16 vCPUs (AMD EPYC).", "r²SCAN+rVV10 potentials and edges of a bulk crystal in our DFT code (2 atoms): 5 s on 16 vCPUs (AMD EPYC).", "HSE06 band edges of a bulk crystal in our DFT code (2 atoms): 6 s on 16 vCPUs (AMD EPYC).", "r²SCAN+rVV10 relaxation of a slab in our DFT code, 3 runs (60 to 132 atoms): 43 to 2,086 s each on 16 vCPUs (AMD EPYC).", "r²SCAN+rVV10 single point of a slab in our DFT code (132 atoms): 395 s on 60 vCPUs (AMD EPYC).", "r²SCAN+rVV10 single point of a slab in our DFT code, 2 runs (60 to 72 atoms): 70 to 87 s each on 16 vCPUs (AMD EPYC)."]}